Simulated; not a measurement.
{"material": "P2₁ HfZrO₄(001) [ferroelectric hafnia (100)] on Immm K₂PtS₂(001)", "family": "junctions of semiconductors and insulators", "design": {"substrate": "K2PtS2", "film": "HfZrO4 P2_1", "fit": 1}, "method": "One abrupt interface between two stoichiometric slabs in vacuum, at 0 K, with the film strained to the substrate. Indices are on the axes of each space group's standard setting. Each crystal was relaxed beforehand in r²SCAN+rVV10 in VASP. The learned potential PET-MAD ranked its faces and endings, and with D3 chose the arrangement, and but for magnetic metals and some other magnets set the film's thinning and inner displacements and each slab's far face, which DFT holds as they are. r²SCAN+rVV10 in our DFT code (PAW, 480 eV, dipole correction) relaxed up to 6 Å on each side of the interface, and the same atoms of each slab alone, for up to three pairs of endings. The values are those of the pair with the highest work of separation less the cost of its two cuts, which is the potential's less what the bare slabs gain in DFT. Band edges are those of the unstrained bulk crystals in HSE06, plus any spin–orbit shift from r²SCAN in VASP, lined up by the atoms' potentials in each slab's middle, and followed to the interface along any field there.", "check_against_measurements": {"summary": "The valence offsets were compared with published measurements on 103 pairs, whatever face was measured, and the conduction offsets on 40, many of them derived from measured gaps. They were 0.91 and 0.93 eV off (root mean square). Half of the valence offsets were within 0.38 eV, but 19 missed by over 1 eV, and the worst by 3.9 eV. Sorted afterwards, those with a face that is said to be made neutral by a partly filled plane, or with a warning of a field, did no better than predicting no change, and those with a gap of over 6 eV were about 1.2 eV off. The work and the dipole are unchecked. About a fifth of the library was added after this comparison: most of its magnets, ordered alloys and semimetals, every crystal of over 24 atoms, and those with Pr, Nd or a noble gas.", "properties": {"valence offset": {"bar": "missed, with a mean error in a change of 0.92 eV, against a bar of 0.35 and 1.76 for predicting no change", "least_change_taken_as_resolved": "0.95 eV"}, "conduction offset": {"bar": "missed, with a mean error in a change of 0.70 eV, against a bar of 0.35 and 1.42 for predicting no change", "least_change_taken_as_resolved": "0.95 eV"}}}, "known_limit": "Our DFT code often warns that a k-mesh, which is shifted off Γ, lacks the crystal's symmetry. For 107 bulk crystals with that warning, the HSE06 gaps were within 0.1 eV of VASP's. Its effect on the slabs is untested.", "warnings": ["Under this face, HfZrO₄'s ordered cell has planes with unlike shares of Hf and Zr, where a random alloy's are alike. So its bare levels and the values belong to this ordering and ending, and needn't be the alloy's.", "HfZrO₄ is a small ordered cell, which stands for a crystal whose mixed atoms are usually disordered. Its gap and band edges may differ from a random one's by a few tenths of an eV.", "Nothing tests how far the two crystals would react in time, or whether this interface could be grown. Other faces, endings or oxygen contents can give very different values."], "caution": "Some of these results are doubtful; see the notes after them.", "substrate": {"formula": "K2PtS2", "space_group": "Immm", "lattice_lengths_A": [3.61, 7.057, 9.307], "face": "(001)", "cells_in_the_ending": 1, "outer_planes_before_relaxing": "K, PtS₂ at 1.8 Å", "on_the_relaxed_bare_face": "each element's outermost atom lies at a depth of 0.0 Å for K, 1.5 Å for Pt and 1.5 Å for S", "hse06_gap_eV": 2.4, "r2scan_rvv10_gap_without_spin_orbit_coupling_eV": 1.49, "spin_orbit_coupling_included": true, "bare_ionisation_energy_eV": 2.68, "bare_electron_affinity_eV": 0.27}, "film": {"formula": "HfZrO4", "space_group": "P2_1", "lattice_lengths_A": [5.039, 5.06, 5.247], "face": "(001)", "cells_in_the_ending": 1, "outer_planes_before_relaxing": "O, O at 0.5 Å, Hf at 1.0 Å, Hf at 1.4 Å (the cut goes through a plane of O₂, and leaves it partly filled, with O)", "on_the_relaxed_bare_face": "each element's outermost atom lies at a depth of 0.0 Å for O, 1.0 Å for Hf and 3.5 Å for Zr", "note": "The lattice lengths are the unstrained crystal's, and the bare levels the strained film's.", "hse06_gap_eV": 5.72, "r2scan_rvv10_gap_without_spin_orbit_coupling_eV": 4.6, "spin_orbit_coupling_included": true, "bare_ionisation_energy_eV": 8.81, "bare_electron_affinity_eV": 3.09}, "fit": "2 cells of HfZrO₄(001) on 2 of K₂PtS₂(001), with [1-10] along [010], in 51.0 Å² and 146 atoms; the film is strained by +1.1% and −1.2% in the plane and +0.2% along its normal", "values": {"valence_offset_eV": -4.66, "conduction_offset_eV": -1.35, "work_of_separation_J_per_m2": 0.4, "shortest_distance_across_A": 2.77, "interface_dipole_eV": 1.47, "alignment": "staggered (type II), with the lower conduction edge in HfZrO₄ and the higher valence edge in K₂PtS₂"}, "standard_errors": {}, "definitions": {"valence_offset_eV": "The film's valence edge less the substrate's.", "conduction_offset_eV": "The film's conduction edge less the substrate's.", "work_of_separation_J_per_m2": "The energy to part the interface into two relaxed slabs, with the film still strained.", "shortest_distance_across_A": "The shortest distance between an atom of the substrate and one of the film.", "interface_dipole_eV": "How far joining raises the film's levels against the substrate's, from where a common vacuum level puts them."}, "search": ["the learned potential PET-MAD, with D3's dispersion, relaxed 32 placings of 2 pairs of endings, and has a work of separation of 0.78 J/m² for this one", "K₂PtS₂ ends, before relaxing and in one cell of its face, in K, PtS₂ at 1.8 Å", "HfZrO₄ ends, before relaxing and in one cell of its face, in O, O at 0.5 Å, Hf at 1.0 Å, Hf at 1.4 Å (the cut goes through a plane of O₂, and leaves it partly filled, with O)", "HfZrO₄'s indices are on its ordered cell's axes, and its (001) is the (100) face of its parent ferroelectric hafnia", "HfZrO₄ is chiral, and the search may have laid it in either hand"], "other_endings": ["in the same DFT with HfZrO₄ ending in O, O at 0.5 Å, Zr at 1.1 Å, Zr at 1.4 Å (the cut goes through a plane of O₂, and leaves it partly filled, with O), which ranks 0.29 J/m² behind: valence offset −4.23 eV, conduction offset −0.91 eV, dipole +1.50 eV and work of separation 0.37 J/m², with a bare ionisation energy of 8.41 eV for HfZrO₄ and O–K nearest across (its joined cell's furthest atom, of O, moved 0.68 Å; less sure, for next to no gap in the joined cell)"], "bonding": "shortest distance across 2.77 Å (O–K, the film's atom first); contacts within 1.17 times their covalent radii and 0.7 Å of both atoms' shortest: O–K 7.9 per nm² at 2.77–2.95 Å", "structure": {"cell_A": [[0.0, 7.057, 0.0], [-7.22, 0.0, 0.0], [0.0, 0.0, 57.6]], "symbols": "K Pt S S K K Pt S S K K Pt S S K K Pt S S K K Pt S S K K Pt S S K K Pt S S K K Pt S S K K Pt S S K K Pt S S K O O Zr Zr O O O O Hf Hf O O O O Zr Zr O O O O Hf Hf O O O O Zr Zr O O O O Hf Hf O O O O Zr Zr O O O O Hf Hf O O O O Zr Zr O O O O Hf Hf O O O O Zr Zr O O O O Hf Hf O O O O Zr Zr O O O O Hf Hf O O O O Zr Zr O O O O Hf Hf O O", "substrate_atoms": 50, "positions_from_the_learned_potential_A": [[-1.8, 3.53, 6.56], [-1.81, 0.0, 8.07], [-0.0, 1.53, 8.08], [-0.0, 5.53, 8.08], [-1.81, 3.53, 9.97], [-7.22, 0.0, 10.96], [-0.0, 3.53, 12.78], [-1.81, 5.06, 12.78], [-1.81, 1.99, 12.78], [-0.0, 0.0, 14.57], [-1.81, 3.53, 15.65], [-1.81, 0.0, 17.44], [-0.0, 1.54, 17.44], [-0.0, 5.52, 17.44], [-1.81, 3.53, 19.23], [-0.0, 0.0, 20.3], [-0.0, 3.53, 22.09], [-1.81, 5.06, 22.09], [-1.81, 1.99, 22.09], [-7.21, 7.05, 23.93], [-1.78, 3.53, 24.99], [-1.78, 7.05, 26.75], [-3.58, 1.52, 26.76], [-3.59, 5.53, 26.73], [-1.79, 3.54, 28.43], [-5.41, 3.53, 6.56], [-5.42, 0.0, 8.07], [-3.61, 1.53, 8.08], [-3.61, 5.53, 8.08], [-5.42, 3.53, 9.97], [-3.61, 0.0, 10.96], [-3.61, 3.53, 12.78], [-5.42, 5.06, 12.78], [-5.42, 1.99, 12.78], [-3.61, 0.0, 14.57], [-5.42, 3.53, 15.65], [-5.42, 0.0, 17.44], [-3.61, 1.54, 17.44], [-3.61, 5.52, 17.44], [-5.42, 3.53, 19.23], [-3.61, 0.0, 20.3], [-3.61, 3.53, 22.09], [-5.42, 5.06, 22.09], [-5.42, 1.99, 22.09], [-3.61, 0.01, 23.93], [-5.39, 3.52, 24.99], [-5.39, 7.05, 26.74], [-7.2, 1.52, 26.72], [-7.19, 5.53, 26.78], [-5.37, 3.5, 28.46], [-1.8, 1.79, 51.04], [-5.25, 1.84, 50.89], [-5.34, 7.04, 50.06], [-5.36, 3.6, 49.94], [-7.1, 0.38, 49.24], [-3.61, 0.05, 48.96], [-5.45, 5.38, 48.43], [-5.24, 2.14, 48.13], [-7.22, 1.79, 47.52], [-3.49, 1.71, 47.21], [-6.6, 0.11, 46.61], [-7.04, 3.38, 46.21], [-1.63, 1.62, 45.9], [-4.69, 1.89, 45.42], [-5.33, 6.98, 44.87], [-5.45, 3.55, 44.54], [-7.05, 0.63, 44.02], [-3.71, 0.11, 43.48], [-5.52, 5.41, 43.29], [-5.23, 2.36, 42.77], [-0.03, 1.8, 42.26], [-3.51, 1.68, 41.92], [-6.54, 0.12, 41.38], [-7.04, 3.36, 40.86], [-1.63, 1.6, 40.7], [-4.69, 1.89, 40.16], [-5.33, 6.97, 39.61], [-5.45, 3.55, 39.28], [-7.04, 0.63, 38.76], [-3.71, 0.11, 38.22], [-5.52, 5.41, 38.04], [-5.23, 2.36, 37.51], [-0.03, 1.8, 37.0], [-3.5, 1.68, 36.66], [-6.53, 0.12, 36.13], [-7.04, 3.37, 35.62], [-1.64, 1.62, 35.33], [-4.76, 1.86, 34.9], [-5.34, 7.0, 34.35], [-5.46, 3.54, 34.04], [-7.08, 0.41, 33.39], [-3.67, 0.04, 33.06], [-5.46, 5.32, 32.54], [-5.32, 2.1, 32.26], [-7.2, 1.78, 31.65], [-3.58, 1.63, 31.48], [-7.11, 0.05, 30.66], [-0.01, 3.54, 30.46], [-5.41, 5.32, 51.04], [-1.64, 5.37, 50.89], [-1.73, 3.51, 50.06], [-1.75, 0.07, 49.94], [-3.49, 3.91, 49.24], [-0.0, 3.58, 48.96], [-1.84, 1.85, 48.43], [-1.63, 5.67, 48.13], [-3.61, 5.32, 47.52], [-7.1, 5.24, 47.21], [-2.99, 3.64, 46.61], [-3.43, 6.91, 46.21], [-5.24, 5.15, 45.9], [-1.08, 5.41, 45.42], [-1.72, 3.45, 44.87], [-1.84, 0.03, 44.54], [-3.44, 4.16, 44.02], [-0.1, 3.64, 43.48], [-1.91, 1.88, 43.29], [-1.62, 5.89, 42.77], [-3.64, 5.33, 42.26], [-7.12, 5.2, 41.92], [-2.93, 3.65, 41.38], [-3.43, 6.89, 40.86], [-5.24, 5.13, 40.7], [-1.08, 5.41, 40.16], [-1.72, 3.45, 39.61], [-1.84, 0.02, 39.28], [-3.43, 4.16, 38.76], [-0.1, 3.64, 38.22], [-1.91, 1.88, 38.04], [-1.62, 5.89, 37.51], [-3.64, 5.33, 37.0], [-7.11, 5.2, 36.66], [-2.92, 3.65, 36.13], [-3.43, 6.9, 35.62], [-5.25, 5.14, 35.34], [-1.15, 5.39, 34.9], [-1.73, 3.48, 34.34], [-1.85, 0.01, 34.05], [-3.47, 3.94, 33.39], [-0.06, 3.57, 33.06], [-1.86, 1.79, 32.52], [-1.72, 5.62, 32.28], [-3.59, 5.29, 31.65], [-7.18, 5.27, 31.49], [-3.5, 3.53, 30.6], [-3.65, 6.98, 30.49]], "relaxed_positions_A": [[-1.8, 3.53, 6.56], [-1.81, 0.0, 8.07], [-0.0, 1.53, 8.08], [-0.0, 5.53, 8.08], [-1.81, 3.53, 9.97], [-7.22, 0.0, 10.96], [0.0, 3.53, 12.78], [-1.81, 5.06, 12.78], [-1.81, 1.99, 12.78], [0.0, 0.0, 14.57], [-1.81, 3.53, 15.65], [-1.81, 0.0, 17.44], [0.0, 1.54, 17.44], [0.0, 5.52, 17.44], [-1.81, 3.53, 19.23], [0.0, 0.0, 20.3], [0.0, 3.53, 22.09], [-1.81, 5.06, 22.09], [-1.81, 1.99, 22.09], [-7.22, 7.05, 23.94], [-1.79, 3.53, 24.93], [-1.79, 7.05, 26.81], [-3.59, 1.52, 26.82], [-3.6, 5.53, 26.76], [-1.8, 3.54, 28.33], [-5.41, 3.53, 6.56], [-5.42, 0.0, 8.07], [-3.61, 1.53, 8.08], [-3.61, 5.53, 8.08], [-5.42, 3.53, 9.97], [-3.61, 0.0, 10.96], [-3.61, 3.53, 12.78], [-5.42, 5.06, 12.78], [-5.42, 1.99, 12.78], [-3.61, 0.0, 14.57], [-5.42, 3.53, 15.65], [-5.42, 0.0, 17.44], [-3.61, 1.54, 17.44], [-3.61, 5.52, 17.44], [-5.42, 3.53, 19.23], [-3.61, 0.0, 20.3], [-3.61, 3.53, 22.09], [-5.42, 5.06, 22.09], [-5.42, 1.99, 22.09], [-3.61, 0.0, 23.93], [-5.4, 3.52, 24.93], [-5.4, 7.06, 26.8], [-7.2, 1.52, 26.8], [-7.2, 5.53, 26.81], [-5.38, 3.52, 28.34], [-1.81, 1.8, 51.01], [-5.27, 1.85, 50.86], [-5.36, 7.05, 50.03], [-5.38, 3.6, 49.91], [-7.12, 0.39, 49.21], [-3.63, 0.06, 48.93], [-5.47, 5.39, 48.4], [-5.26, 2.15, 48.1], [-7.23, 1.8, 47.49], [-3.51, 1.72, 47.18], [-6.62, 0.12, 46.58], [-7.05, 3.39, 46.18], [-1.64, 1.63, 45.86], [-4.71, 1.9, 45.39], [-5.34, 6.98, 44.84], [-5.47, 3.56, 44.51], [-7.06, 0.64, 43.99], [-3.73, 0.12, 43.45], [-5.54, 5.42, 43.26], [-5.25, 2.37, 42.74], [-0.05, 1.81, 42.22], [-3.52, 1.68, 41.89], [-6.55, 0.13, 41.35], [-7.06, 3.37, 40.83], [-1.64, 1.61, 40.67], [-4.71, 1.89, 40.13], [-5.34, 6.98, 39.58], [-5.46, 3.56, 39.25], [-7.06, 0.64, 38.73], [-3.72, 0.12, 38.19], [-5.53, 5.42, 38.01], [-5.25, 2.37, 37.48], [-0.05, 1.81, 36.97], [-3.52, 1.68, 36.63], [-6.55, 0.13, 36.1], [-7.04, 3.37, 35.62], [-1.65, 1.63, 35.32], [-4.75, 1.87, 34.89], [-5.34, 7.01, 34.3], [-5.45, 3.54, 34.0], [-7.09, 0.45, 33.39], [-3.67, 0.04, 33.05], [-5.48, 5.32, 32.51], [-5.31, 2.09, 32.25], [-7.2, 1.79, 31.6], [-3.59, 1.61, 31.41], [-7.09, 0.05, 30.69], [-0.01, 3.51, 30.44], [-5.42, 5.33, 51.01], [-1.66, 5.38, 50.86], [-1.75, 3.52, 50.03], [-1.77, 0.08, 49.91], [-3.51, 3.92, 49.21], [-0.02, 3.59, 48.93], [-1.86, 1.86, 48.4], [-1.65, 5.68, 48.1], [-3.62, 5.33, 47.49], [-7.12, 5.25, 47.18], [-3.01, 3.65, 46.58], [-3.44, 6.92, 46.18], [-5.25, 5.16, 45.86], [-1.1, 5.42, 45.39], [-1.73, 3.46, 44.84], [-1.86, 0.03, 44.51], [-3.45, 4.17, 43.99], [-0.12, 3.65, 43.45], [-1.93, 1.89, 43.26], [-1.64, 5.9, 42.74], [-3.66, 5.34, 42.22], [-7.13, 5.21, 41.89], [-2.94, 3.66, 41.35], [-3.44, 6.9, 40.83], [-5.25, 5.14, 40.67], [-1.1, 5.42, 40.13], [-1.73, 3.45, 39.58], [-1.85, 0.03, 39.25], [-3.45, 4.17, 38.73], [-0.11, 3.65, 38.19], [-1.92, 1.89, 38.01], [-1.64, 5.89, 37.48], [-3.66, 5.34, 36.97], [-7.13, 5.21, 36.63], [-2.94, 3.66, 36.1], [-3.43, 6.9, 35.62], [-5.25, 5.15, 35.32], [-1.14, 5.4, 34.89], [-1.73, 3.49, 34.29], [-1.84, 0.02, 34.01], [-3.48, 3.96, 33.39], [-0.06, 3.56, 33.05], [-1.87, 1.78, 32.48], [-1.71, 5.6, 32.27], [-3.59, 5.28, 31.61], [-7.19, 5.25, 31.43], [-3.5, 3.53, 30.61], [-3.67, 6.95, 30.49]], "largest_force_eV_per_A": 0.069}, "notes_on_the_results": {"warnings": ["The slab of K₂PtS₂ carries a field, by which its levels are put 0.12 eV higher at the interface than in its middle. The values are less sure for that.", "The slab of HfZrO₄ carries a field, by which its levels are put 0.13 eV lower at the interface than in its middle. The values are less sure for that.", "HfZrO₄'s bare levels, and so the dipole, are those of its partly filled plane, and may be far from a real surface's. So may the line-up, where the crystals hardly bond.", "The joined cell has next to no gap in r²SCAN, so the offsets depend on how the states there are filled."]}, "run_times": ["structure search with the learned potential PET-MAD and D3 (146 atoms): 325 s on 16 vCPUs (Intel Xeon).", "r²SCAN+rVV10 potentials and edges of a bulk crystal in our DFT code, 2 runs (5 to 12 atoms): 9 to 10 s each on 16 vCPUs (AMD EPYC, Intel Xeon).", "HSE06 band edges of a bulk crystal in our DFT code, 2 runs (5 to 12 atoms): 15 to 16 s each on 16 vCPUs (Intel Xeon).", "r²SCAN+rVV10 relaxation of a slab in our DFT code, 5 runs (50 to 146 atoms): 24 to 1,433 s each on 16 vCPUs (AMD EPYC, Intel Xeon).", "r²SCAN+rVV10 single point of a slab in our DFT code, 5 runs (50 to 146 atoms): 58 to 571 s each on 16 vCPUs (Intel Xeon)."]}